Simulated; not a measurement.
{"formula": "Ca3CrN4", "space_group": "Pmn2_1", "property": "effective masses", "method": {"name": "r²SCAN without spin–orbit coupling or phonons, as the bare bands' conductivity masses, averaged over each edge's carriers at 300 K", "program": "The DFT code and BoltzTraP2 26.3.1"}, "notes": ["A carrier's mass is the harmonic mean over directions.", "The distance to the next band is the least at one k-point, among the states within 0.1 eV of the edge.", "Coordinates of k are in the reciprocal axes of the conventional cell.", "The remaining notes are on the crystal's structure and ground state.", "The gap in r²SCAN is typically 20 to 30% too narrow, by our tests."], "caution": "Some of these results are doubtful; see the notes after them.", "structure": {"cell": {"a": 7.447, "b": 6.472, "c": 5.135}, "sites": [["Ca", "2a", 0, 0.141, 0], ["Ca", "4b", 0.2423, 0.3265, 0.4999], ["Cr", "2a", 0, 0.8202, 0.4475], ["N", "2a", 0, 0.0871, 0.5213], ["N", "2a", 0, 0.8135, 0.1182], ["N", "4b", 0.2023, 0.6924, 0.5313]], "relaxed_in": "r²SCAN", "starting_structure": "a guess, made by putting other elements into a known structure and scaling its cell"}, "values": {"electron_mass_mₑ": 3.2, "electron_masses_by_direction_mₑ": {"along b": 2.3, "along c": 2.4, "along a": 12}, "electron_density_of_states_mass_mₑ": 5.9, "effective_density_of_conduction_states_at_300_K_per_cm3": 3.6e+20, "conduction_bottom_at": "near k = (0, 0.5, 0.33)", "distance_to_the_next_conduction_band_eV": 0.0, "hole_mass_mₑ": 3.4, "hole_masses_by_direction_mₑ": {"along a": 2.8, "along c": 3.3, "along b": 4.7}, "hole_density_of_states_mass_mₑ": 3.9, "effective_density_of_valence_states_at_300_K_per_cm3": 1.9e+20, "valence_top_at": "zone-boundary point k = (0, 0.5, 0)", "distance_to_the_next_valence_band_eV": 0.02}, "ground_state": {"method": "r²SCAN", "program": "dft", "energy_above_hull_meV_per_atom": 110, "magnetic_order": "none"}, "notes_on_the_results": {"notes": ["The remaining notes are on the crystal's structure and ground state.", "The crystal lies 110 meV per atom above another structure of this formula, one built by analogy with a form of Sr₃CrN₄, in space group Pbca."], "on_the_method": {"known_error": "We have no test on bands as narrow as its electrons' and holes', whose masses depend strongly on the functional, and whose real carriers often hop as small polarons."}}, "run_times": {"this_property": ["r²SCAN single point with band energies, 5 runs (16 atoms, 54 k-points): from 9 s (bands at 54 k-points) to 20 s (bands at 320 k-points) on 16 vCPUs (AMD EPYC), summing to 76 s.", "r²SCAN single point with band energies, 2 runs (16 atoms, 54 k-points): 13 s (bands at 38 k-points) and 20 s (bands at 2 k-points) on 4 vCPUs.", "BoltzTraP2, band interpolation and Boltzmann transport (16 atoms, 10 bands, 456 irreducible k-points): 20 s on 4 vCPUs (Intel Xeon).", "Together these used 24 vCPU-minutes."]}}